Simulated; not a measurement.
{"series": "Reactions with HF in the gas: protolysis, by its H–F, at a precursor's H", "what_changes": "the precursor, which may be a fragment of one or the product of its earlier exchanges, and may never have been made", "about": "These values are gathered from the members' own records, and the series may have further members that aren't given here. A pair of members is compared in the methods that have both. The methods disagree on it if two put it in opposite orders, each by more than any stated margin, and it's otherwise too close to tell if one is within that margin. Signs are counted likewise. A percentage is null where the mean size is within the margin. Agreement between methods doesn't show that they're right.", "quantities": [{"quantity": "the reaction's enthalpy at 298 K, in kJ/mol", "methods_and_checks": ["Single points in def2-TZVPD in PySCF, on ωB97X-D3(BJ) structures (or in a few cases ωB97X-V's) that the learned potential OrbMol-v2 proposed, with harmonic thermal terms. Each is one reaction of free molecules in the gas, which was listed by rule, and the pair may react faster in another way. Against measurements on small molecules, ωB97M-V missed three of our five marks. Its reaction enthalpies are off by 7 kJ/mol on average (8%) in 27 cases with no transition metal, which passed, and by 20 (24%) in 14 with one, which missed. Its 16 rates of abstraction are off threefold on average, which passed. Its 12 other rates are off twentyfold, and their changes between like cases by 106%, which missed. The worst are its only two of transition metals: Ti(NMe2)4 with NH3 is ten million times too slow, for no known reason, and Fe(CO)4 with H2, which changes spin, 20,000 times too fast. Its 20 activation energies are off by 7 kJ/mol (42%), which missed. In that order CCSD(T), which lacks that Ti case, is off by 6%, 16%, elevenfold, eightfold and 21%. Four more cases have no calculated rate. Nearly all the rates are of silanes and germanes, and none is of Mo, W, Ru, Rh or Ir, nor of an exchange between centres, a silylation, an addition to an oxo or a transfer of O."], "members": [{"member": "GeH2F2 + HF → GeHF3 + H2", "ωB97M-V": -58.2, "PW6B95-D3(BJ)": -58.4, "PBE0-D3(BJ)": -51.8, "r²SCAN-D4": -67.4}, {"member": "GeH3F + HF → GeH2F2 + H2", "ωB97M-V": -60.3, "PW6B95-D3(BJ)": -61.3, "PBE0-D3(BJ)": -53.6, "r²SCAN-D4": -68.1}, {"member": "GeHF3 + HF → GeF4 + H2", "ωB97M-V": -32.5, "PW6B95-D3(BJ)": -32.6, "PBE0-D3(BJ)": -27.0, "r²SCAN-D4": -42.8}, {"member": "MoHCp2F + HF → MoCp2F2 + H2 (Cp is cyclopentadienyl, C5H5)", "ωB97M-V": -13.1, "PW6B95-D3(BJ)": -17.3, "PBE0-D3(BJ)": -3.9, "r²SCAN-D4": -31.7}, {"member": "SiH2FN(CH3)2 + HF → SiHF2N(CH3)2 + H2", "ωB97M-V": -145.9, "PW6B95-D3(BJ)": -145.7, "PBE0-D3(BJ)": -137.1, "r²SCAN-D4": -153.9}, {"member": "SiHCl2F + HF → SiCl2F2 + H2", "ωB97M-V": -132.4, "PW6B95-D3(BJ)": -131.2, "PBE0-D3(BJ)": -123.0, "r²SCAN-D4": -140.7}, {"member": "SiHF2N(CH3)2 + HF → SiF3N(CH3)2 + H2", "ωB97M-V": -142.7, "PW6B95-D3(BJ)": -142.4, "PBE0-D3(BJ)": -134.3, "r²SCAN-D4": -151.7}, {"member": "SiHFI2 + HF → SiF2I2 + H2", "ωB97M-V": -130.3, "PW6B95-D3(BJ)": -128.5, "PBE0-D3(BJ)": -119.5, "r²SCAN-D4": -137.3}, {"member": "TaH2Cp2F + HF → TaHCp2F2 + H2 (Cp is cyclopentadienyl, C5H5)", "ωB97M-V": -90.3, "PW6B95-D3(BJ)": -94.6, "PBE0-D3(BJ)": -81.8, "r²SCAN-D4": -106.2}, {"member": "WHCp2F + HF → WCp2F2 + H2 (Cp is cyclopentadienyl, C5H5)", "note": "Its own record has doubts.", "ωB97M-V": -31.3, "PW6B95-D3(BJ)": -34.0, "PBE0-D3(BJ)": -21.3, "r²SCAN-D4": -46.7}], "agreement": {"margin": 4.0, "all methods": {"on_each_member's_sign": {"agree": 9, "disagree": 0, "too_close_to_tell": 1}, "on_each_pair's_order": {"agree": 41, "disagree": 0, "too_close_to_tell": 4}}, "PW6B95-D3(BJ) against ωB97M-V": {"on_each_member's_sign": {"agree": 10, "disagree": 0}, "on_each_pair's_order": {"agree": 41, "disagree": 0, "too_close_to_tell": 4}, "mean_difference": -0.9, "mean_absolute_difference_as_percent_of_the_mean_size": 1.9, "mean_absolute_difference_in_changes_between_members_as_percent_of_their_mean_size": 4.1}, "PBE0-D3(BJ) against ωB97M-V": {"on_each_member's_sign": {"agree": 9, "disagree": 0, "too_close_to_tell": 1}, "on_each_pair's_order": {"agree": 41, "disagree": 0, "too_close_to_tell": 4}, "mean_difference": 8.37, "mean_absolute_difference_as_percent_of_the_mean_size": 10.0, "mean_absolute_difference_in_changes_between_members_as_percent_of_their_mean_size": 3.3}, "r²SCAN-D4 against ωB97M-V": {"on_each_member's_sign": {"agree": 10, "disagree": 0}, "on_each_pair's_order": {"agree": 41, "disagree": 0, "too_close_to_tell": 4}, "mean_difference": -10.9, "mean_absolute_difference_as_percent_of_the_mean_size": 13.1, "mean_absolute_difference_in_changes_between_members_as_percent_of_their_mean_size": 7.5}}}, {"quantity": "the enthalpy of the fastest path's highest saddle over the free reactants at 298 K, in kJ/mol", "methods_and_checks": ["Single points in def2-TZVPD in PySCF, on ωB97X-D3(BJ) structures (or in a few cases ωB97X-V's) that the learned potential OrbMol-v2 proposed, with harmonic thermal terms. Each is one reaction of free molecules in the gas, which was listed by rule, and the pair may react faster in another way. Against measurements on small molecules, ωB97M-V missed three of our five marks. Its reaction enthalpies are off by 7 kJ/mol on average (8%) in 27 cases with no transition metal, which passed, and by 20 (24%) in 14 with one, which missed. Its 16 rates of abstraction are off threefold on average, which passed. Its 12 other rates are off twentyfold, and their changes between like cases by 106%, which missed. The worst are its only two of transition metals: Ti(NMe2)4 with NH3 is ten million times too slow, for no known reason, and Fe(CO)4 with H2, which changes spin, 20,000 times too fast. Its 20 activation energies are off by 7 kJ/mol (42%), which missed. In that order CCSD(T), which lacks that Ti case, is off by 6%, 16%, elevenfold, eightfold and 21%. Four more cases have no calculated rate. Nearly all the rates are of silanes and germanes, and none is of Mo, W, Ru, Rh or Ir, nor of an exchange between centres, a silylation, an addition to an oxo or a transfer of O."], "members": [{"member": "GeH2F2 + HF → GeHF3 + H2", "ωB97M-V": 133.6, "PW6B95-D3(BJ)": 133.5, "PBE0-D3(BJ)": 128.0, "r²SCAN-D4": 112.5}, {"member": "GeH3F + HF → GeH2F2 + H2", "ωB97M-V": 123.6, "PW6B95-D3(BJ)": 122.0, "PBE0-D3(BJ)": 118.1, "r²SCAN-D4": 105.3}, {"member": "GeHF3 + HF → GeF4 + H2", "ωB97M-V": 151.8, "PW6B95-D3(BJ)": 152.8, "PBE0-D3(BJ)": 146.3, "r²SCAN-D4": 128.7}, {"member": "MoHCp2F + HF → MoCp2F2 + H2 (Cp is cyclopentadienyl, C5H5)", "ωB97M-V": 169.7, "PW6B95-D3(BJ)": 163.6, "PBE0-D3(BJ)": 178.8, "r²SCAN-D4": 157.3}, {"member": "SiH2FN(CH3)2 + HF → SiHF2N(CH3)2 + H2", "ωB97M-V": 96.1, "PW6B95-D3(BJ)": 94.7, "PBE0-D3(BJ)": 92.2, "r²SCAN-D4": 77.7}, {"member": "SiHCl2F + HF → SiCl2F2 + H2", "ωB97M-V": 127.4, "PW6B95-D3(BJ)": 128.3, "PBE0-D3(BJ)": 124.1, "r²SCAN-D4": 110.8}, {"member": "SiHF2N(CH3)2 + HF → SiF3N(CH3)2 + H2", "ωB97M-V": 100.5, "PW6B95-D3(BJ)": 99.8, "PBE0-D3(BJ)": 97.3, "r²SCAN-D4": 81.7}, {"member": "SiHFI2 + HF → SiF2I2 + H2", "ωB97M-V": 126.7, "PW6B95-D3(BJ)": 127.8, "PBE0-D3(BJ)": 124.4, "r²SCAN-D4": 112.0}, {"member": "TaH2Cp2F + HF → TaHCp2F2 + H2 (Cp is cyclopentadienyl, C5H5)", "ωB97M-V": 47.7, "PW6B95-D3(BJ)": 37.7, "PBE0-D3(BJ)": 47.3, "r²SCAN-D4": 25.6}], "agreement": {"margin": 4.0, "all methods": {"on_each_member's_sign": {"agree": 9, "disagree": 0}, "on_each_pair's_order": {"agree": 30, "disagree": 0, "too_close_to_tell": 6}}, "PW6B95-D3(BJ) against ωB97M-V": {"on_each_member's_sign": {"agree": 9, "disagree": 0}, "on_each_pair's_order": {"agree": 33, "disagree": 0, "too_close_to_tell": 3}, "mean_difference": -1.88, "mean_absolute_difference_as_percent_of_the_mean_size": 2.1, "mean_absolute_difference_in_changes_between_members_as_percent_of_their_mean_size": 9.9}, "PBE0-D3(BJ) against ωB97M-V": {"on_each_member's_sign": {"agree": 9, "disagree": 0}, "on_each_pair's_order": {"agree": 31, "disagree": 0, "too_close_to_tell": 5}, "mean_difference": -2.29, "mean_absolute_difference_as_percent_of_the_mean_size": 3.6, "mean_absolute_difference_in_changes_between_members_as_percent_of_their_mean_size": 11.2}, "r²SCAN-D4 against ωB97M-V": {"on_each_member's_sign": {"agree": 9, "disagree": 0}, "on_each_pair's_order": {"agree": 30, "disagree": 0, "too_close_to_tell": 6}, "mean_difference": -18.4, "mean_absolute_difference_as_percent_of_the_mean_size": 15.4, "mean_absolute_difference_in_changes_between_members_as_percent_of_their_mean_size": 10.3}}}]}